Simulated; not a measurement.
{"material": "I4/mcm CuAl₂(110) on Fm-3m HfO₂(111)", "family": "metals on semiconductors and insulators", "design": {"substrate": "HfO2 Fm-3m", "film": "CuAl2", "fit": 1}, "method": "One abrupt interface between two stoichiometric slabs in vacuum, at 0 K, with the film strained to the substrate. Indices are on the axes of each space group's standard setting. Each crystal was relaxed beforehand in r²SCAN+rVV10 in VASP. The learned potential PET-MAD ranked its faces and endings, and with D3 chose the arrangement, and but for magnetic metals and some other magnets set the film's thinning and inner displacements and each slab's far face, which DFT holds as they are. r²SCAN+rVV10 in our DFT code (PAW, 480 eV, dipole correction) relaxed up to 6 Å on each side of the interface, and the same atoms of each slab alone, for up to three pairs of endings. The values are those of the pair with the highest work of separation less the cost of its two cuts, which is the potential's less what the bare slabs gain in DFT. Band edges are those of the unstrained bulk crystals in HSE06, plus any spin–orbit shift from r²SCAN in VASP, lined up by the atoms' potentials in each slab's middle, and followed to the interface along any field there.", "check_against_measurements": {"summary": "The barriers were compared with published measurements on 249 pairs, whatever face was measured and with a pair's two barriers related by its measured gap, and were 0.45 eV off for electrons and 0.53 for holes (root mean square), with the largest misses on wide gaps. Their differences between two substrates under one metal beat predicting none, though for electrons only narrowly without the gaps of over 5 eV, but those between two metals on one substrate didn't: they were 0.44 eV off against 0.38, though 70% of those measured at 0.2 eV or more had the right sign. The works were compared with those of 62 pairs, mostly from liquid drops on ceramics or glass and then raised by 28% (the median by which the solid metals' calculated surface energies exceed their liquids' measured surface tensions), and were 0.76 J/m² too high on average, most of all on nitrides, SiC and diamond, and their differences were worse than predicting none (1.04 against 0.54 J/m²). The dipole is unchecked. Where two metals' barriers were calculated to differ by 0.65 eV or more, the measured difference was typically a third of that, so a ranking of metals is the calculation's, and may not hold in real contacts. The 25 electron barriers that were calculated at 0.6 eV or less, with 1.5 eV or more for holes, were 0.5 eV too low on average. About a fifth of the library was added after this comparison: most of its magnets, ordered alloys and semimetals, every crystal of over 24 atoms, and those with Pr, Nd or a noble gas. Eleven electron barriers with those metals, seven of them Cr's, were then 0.77 eV off, or 0.43 without Cr on BN, which was 2.2 eV too low. Three more were stopped unfinished.", "properties": {"electron barrier": {"bar": "missed, with an error in a change of substrate of 0.63 eV, against a bar of 0.40 and 1.31 for predicting no change", "least_change_taken_as_resolved": "0.65 eV"}, "hole barrier": {"bar": "missed, with an error in a change of substrate of 0.80 eV, against a bar of 0.40 and 1.71 for predicting no change", "least_change_taken_as_resolved": "0.8 eV"}}, "failed": {"a barrier's change between two metals on one substrate": "an error of 0.44 eV, against a bar of 0.40 and 0.38 for predicting no change", "work of separation": "an error in a change of 1.04 J/m², against a bar of 0.45 and 0.54 for predicting no change"}}, "known_limit": "Against measurements of liquid metals on crystals with a gap, this method's works of separation did worse than predicting no change. They are those of ideal, clean faces, and can be many times the measured ones, above all on diamond, SiC and nitrides. Our DFT code often warns that a k-mesh, which is shifted off Γ, lacks the crystal's symmetry. For 107 bulk crystals with that warning, the HSE06 gaps were within 0.1 eV of VASP's. Its effect on the slabs is untested.", "warnings": ["Nothing tests how far the two crystals would react in time, or whether this interface could be grown. Other faces, endings or oxygen contents can give very different values."], "substrate": {"formula": "HfO2", "space_group": "Fm-3m", "lattice_lengths_A": [5.038, 5.038, 5.038], "face": "(111)", "cells_in_the_ending": 1, "outer_planes_before_relaxing": "O, Hf at 0.7 Å, O at 1.5 Å, O at 2.9 Å", "on_the_relaxed_bare_face": "each element's outermost atom lies at a depth of 0.0 Å for O and 0.8 Å for Hf", "hse06_gap_eV": 5.43, "r2scan_rvv10_gap_without_spin_orbit_coupling_eV": 4.29, "spin_orbit_coupling_included": true, "bare_ionisation_energy_eV": 7.87, "bare_electron_affinity_eV": 2.43}, "film": {"formula": "CuAl2", "space_group": "I4/mcm", "lattice_lengths_A": [5.99, 5.99, 4.791], "face": "(110)", "cells_in_the_ending": 1, "outer_planes_before_relaxing": "Al, Cu₂ at 0.8 Å, Al at 1.5 Å, Al₂ at 2.9 Å", "on_the_relaxed_bare_face": "each element's outermost atom lies at a depth of 0.0 Å for Al and 0.5 Å for Cu", "note": "The lattice lengths are the unstrained crystal's, and the bare levels the strained film's.", "bare_work_function_eV": 4.46}, "fit": "4 cells of CuAl₂(110) on 7 of HfO₂(111), with [1-11] along [2-31], in 76.9 Å² and 219 atoms; the film is strained by −1.6% and −3.6% in the plane and +2.2% along its normal", "values": {"electron_barrier_eV": 0.81, "hole_barrier_eV": 4.62, "work_of_separation_J_per_m2": 0.88, "shortest_distance_across_A": 1.82, "interface_dipole_eV": 1.22}, "standard_errors": {}, "definitions": {"electron_barrier_eV": "The substrate's conduction edge less the Fermi level.", "hole_barrier_eV": "The Fermi level less the substrate's valence edge.", "work_of_separation_J_per_m2": "The energy to part the interface into two relaxed slabs, with the film still strained.", "shortest_distance_across_A": "The shortest distance between an atom of the substrate and one of the film.", "interface_dipole_eV": "How far joining raises the film's levels against the substrate's, from where a common vacuum level puts them."}, "search": ["the learned potential PET-MAD, with D3's dispersion, relaxed 32 placings of 2 pairs of endings, and has a work of separation of 1.41 J/m² for this one", "HfO₂ ends, before relaxing and in one cell of its face, in O, Hf at 0.7 Å, O at 1.5 Å, O at 2.9 Å", "CuAl₂ ends, before relaxing and in one cell of its face, in Al, Cu₂ at 0.8 Å, Al at 1.5 Å, Al₂ at 2.9 Å"], "other_endings": ["in the same DFT with CuAl₂ ending in Al₂, Al at 1.3 Å, Cu₂ at 2.1 Å, Al at 2.9 Å, which ranks 0.03 J/m² behind: electron barrier 1.05 eV, hole barrier 4.39 eV, dipole +1.02 eV and work of separation 0.85 J/m², with a bare work function of 4.49 eV for CuAl₂ and Al–O nearest across (its joined cell's furthest atom, of O, moved 1.31 Å; less sure, for a rearranged joined cell and the start of a reaction or of mixing)"], "bonding": "shortest distance across 1.82 Å (Al–O, the film's atom first); contacts within 1.17 times their covalent radii and 0.7 Å of both atoms' shortest: Al–O 3.9 per nm² at 1.82–1.86 Å, Al–Hf 1.3 per nm² at 3.01 Å", "structure": {"cell_A": [[-1.781, 9.255, 0.0], [-7.125, -6.17, 0.0], [0.0, 0.0, 46.08]], "symbols": "O Hf O O Hf O O Hf O O Hf O O Hf O O Hf O O Hf O O Hf O O Hf O O Hf O O Hf O O Hf O O Hf O O Hf O O Hf O O Hf O O Hf O O Hf O O Hf O O Hf O O Hf O O Hf O O Hf O O Hf O O Hf O O Hf O O Hf O O Hf O O Hf O O Hf O O Hf O O Hf O O Hf O O Hf O O Hf O O Hf O O Hf O O Hf O O Hf O O Hf O O Hf O O Hf O O Hf O O Hf O O Hf O O Hf O O Hf O O Hf O O Hf O Al Al Al Cu Cu Al Al Al Al Cu Cu Al Al Al Al Cu Cu Al Al Al Al Cu Cu Al Al Al Al Cu Cu Al Al Al Al Cu Cu Al Al Al Al Cu Cu Al Al Al Al Cu Cu Al Al Al Al Cu Cu Al Al Al Al Cu Cu Al Al Al Al Cu Cu Al Al Al Al Cu Cu Al", "substrate_atoms": 147, "positions_from_the_learned_potential_A": [[-5.34, -1.03, 6.64], [-5.35, -3.09, 7.44], [-3.56, -2.06, 8.17], [-5.34, -3.09, 9.57], [-3.57, -2.06, 10.32], [-5.34, -1.03, 11.04], [-3.56, -2.06, 12.51], [-5.34, -1.03, 13.24], [-5.34, -3.09, 13.97], [-5.34, -1.03, 15.42], [-5.34, -3.09, 16.15], [-3.56, -2.06, 16.87], [-5.34, -3.09, 18.33], [-3.56, -2.06, 19.06], [-5.34, -1.03, 19.78], [-3.55, -2.1, 21.35], [-5.36, -1.02, 21.92], [-5.5, -3.13, 22.78], [-5.36, -1.06, 24.09], [-5.33, -2.94, 24.87], [-3.51, -2.03, 25.56], [-7.12, 2.06, 6.64], [-7.13, -0.01, 7.44], [-5.34, 1.03, 8.17], [-7.12, -0.0, 9.57], [-5.35, 1.03, 10.32], [-7.12, 2.06, 11.04], [-5.34, 1.03, 12.51], [-7.12, 2.06, 13.24], [-7.12, 0.0, 13.97], [-7.12, 2.06, 15.42], [-7.12, 0.0, 16.15], [-5.34, 1.03, 16.87], [-7.12, 0.0, 18.33], [-5.34, 1.03, 19.06], [-7.12, 2.06, 19.78], [-5.34, 1.03, 21.26], [-7.12, 2.06, 21.92], [-7.12, 0.02, 22.72], [-7.13, 2.08, 24.08], [-7.1, 0.05, 24.86], [-5.34, 1.02, 25.56], [-3.56, 2.06, 6.64], [-3.57, -0.01, 7.44], [-1.78, 1.03, 8.17], [-3.56, -0.0, 9.57], [-1.79, 1.03, 10.32], [-3.56, 2.06, 11.04], [-1.78, 1.03, 12.51], [-3.56, 2.06, 13.24], [-3.56, 0.0, 13.97], [-3.56, 2.06, 15.42], [-3.56, 0.0, 16.15], [-1.78, 1.03, 16.87], [-3.56, 0.0, 18.33], [-1.78, 1.03, 19.06], [-3.56, 2.06, 19.78], [-1.79, 1.0, 21.25], [-3.57, 2.04, 21.91], [-3.59, -0.01, 22.72], [-3.53, 2.06, 24.06], [-3.62, -0.0, 24.85], [-2.39, 1.28, 26.08], [-5.34, 5.14, 6.64], [-5.35, 3.08, 7.44], [-3.56, 4.11, 8.17], [-5.34, 3.08, 9.57], [-3.57, 4.11, 10.32], [-5.34, 5.14, 11.04], [-3.56, 4.11, 12.51], [-5.34, 5.14, 13.24], [-5.34, 3.09, 13.97], [-5.34, 5.14, 15.42], [-5.34, 3.09, 16.15], [-3.56, 4.11, 16.87], [-5.34, 3.09, 18.33], [-3.56, 4.11, 19.06], [-5.34, 5.14, 19.78], [-3.53, 4.15, 21.36], [-5.36, 5.11, 21.99], [-5.33, 3.07, 22.71], [-5.58, 5.06, 24.24], [-5.3, 3.03, 24.85], [-3.61, 4.14, 25.57], [-7.12, -4.11, 6.64], [-1.78, 9.25, 7.44], [-7.12, 4.11, 8.17], [-1.78, 9.25, 9.57], [-7.13, 4.11, 10.32], [-7.12, -4.12, 11.04], [-7.12, 4.11, 12.51], [-7.12, -4.11, 13.24], [-0.0, 0.0, 13.97], [-7.12, -4.11, 15.42], [-0.0, 0.0, 16.15], [-7.12, 4.11, 16.87], [-0.0, 0.0, 18.33], [-7.12, 4.11, 19.06], [-7.12, -4.11, 19.78], [-7.09, 4.12, 21.24], [-7.12, -4.11, 21.83], [-7.07, -6.02, 22.77], [-7.13, -4.12, 24.82], [-8.76, 3.0, 24.86], [-6.99, 3.52, 26.07], [-1.78, 5.14, 6.64], [-1.78, 3.08, 7.44], [-7.12, -2.06, 8.17], [-1.78, 3.08, 9.57], [-7.13, -2.06, 10.32], [-1.78, 5.14, 11.04], [-7.12, -2.06, 12.51], [-1.78, 5.14, 13.24], [-1.78, 3.09, 13.97], [-1.78, 5.14, 15.42], [-1.78, 3.09, 16.15], [-7.12, -2.06, 16.87], [-1.78, 3.09, 18.33], [-7.12, -2.06, 19.06], [-1.78, 5.14, 19.78], [-7.15, -2.03, 21.24], [-1.75, 5.14, 21.99], [-1.66, 2.98, 22.77], [-1.6, 4.99, 24.24], [-1.92, 3.02, 24.85], [-6.69, -1.68, 26.06], [-1.78, -1.03, 6.64], [-3.57, 6.16, 7.44], [-1.78, 7.2, 8.17], [-3.56, 6.17, 9.57], [-1.79, 7.2, 10.32], [-1.78, -1.03, 11.04], [-1.78, 7.2, 12.51], [-1.78, -1.03, 13.24], [-3.56, 6.17, 13.97], [-1.78, -1.03, 15.42], [-3.56, 6.17, 16.15], [-1.78, 7.2, 16.87], [-3.56, 6.17, 18.33], [-1.78, 7.2, 19.06], [-1.78, -1.03, 19.78], [-1.82, 7.21, 21.35], [-1.8, -1.0, 21.99], [-3.56, 6.19, 22.94], [-1.73, -0.74, 24.24], [-3.56, 6.16, 24.98], [-1.79, 7.16, 25.58], [-6.21, -5.12, 39.44], [-6.22, 2.09, 39.44], [-1.76, 7.74, 38.23], [-5.77, -3.83, 37.25], [-0.43, 0.8, 37.26], [-7.11, 3.11, 36.5], [-0.84, -0.52, 35.12], [-8.02, 0.57, 35.12], [-7.1, 3.11, 33.8], [-0.42, 0.8, 32.99], [-5.76, -3.83, 33.0], [-1.74, 7.75, 32.12], [-6.18, -5.13, 30.85], [-6.21, 2.09, 30.82], [-1.64, 7.81, 29.39], [-6.64, 0.78, 28.66], [-1.3, 5.42, 28.78], [-7.05, 3.18, 27.83], [-7.1, -0.49, 39.44], [-5.33, -2.54, 39.44], [-0.87, 3.11, 38.23], [-6.66, 0.8, 37.25], [-1.32, 5.43, 37.26], [-6.22, -1.52, 36.5], [-1.73, 4.11, 35.12], [-7.13, -4.06, 35.12], [-6.2, -1.52, 33.8], [-1.31, 5.43, 32.98], [-6.65, 0.8, 32.99], [-0.86, 3.11, 32.12], [-7.08, -0.5, 30.85], [-5.35, -2.52, 30.84], [-0.89, 3.07, 29.4], [-5.79, -3.81, 28.72], [-0.39, 0.78, 28.69], [-6.33, -1.57, 27.83], [-2.65, -2.04, 39.44], [-2.66, 5.18, 39.44], [-5.32, 4.66, 38.23], [-2.21, -0.74, 37.25], [-3.99, -2.28, 37.26], [-3.54, 6.2, 36.5], [-4.4, -3.6, 35.12], [-4.45, 3.65, 35.12], [-3.53, 6.2, 33.8], [-3.98, -2.29, 32.97], [-2.2, -0.75, 32.98], [-5.33, 4.64, 32.14], [-2.66, -2.05, 30.85], [-2.67, 5.16, 30.86], [-5.39, 4.58, 29.44], [-3.08, 3.83, 28.67], [-4.86, 2.31, 28.7], [-3.53, 6.19, 28.41], [-3.54, 2.59, 39.44], [-1.77, 0.55, 39.44], [-4.43, 0.03, 38.23], [-3.1, 3.88, 37.25], [-4.88, 2.34, 37.26], [-2.65, 1.57, 36.5], [-5.29, 1.03, 35.12], [-3.56, -0.97, 35.12], [-2.64, 1.57, 33.8], [-4.87, 2.33, 32.99], [-3.09, 3.88, 32.98], [-4.43, 0.03, 32.08], [-3.52, 2.56, 30.84], [-1.75, 0.56, 30.84], [-4.45, -0.02, 29.34], [-2.19, -0.75, 28.76], [-4.02, -2.3, 28.63], [-2.62, 1.49, 27.85]], "relaxed_positions_A": [[-5.34, -1.03, 6.64], [-5.35, -3.09, 7.44], [-3.56, -2.06, 8.17], [-5.34, -3.09, 9.57], [-3.57, -2.06, 10.32], [-5.34, -1.03, 11.04], [-3.56, -2.06, 12.51], [-5.34, -1.03, 13.24], [-5.34, -3.09, 13.97], [-5.34, -1.03, 15.42], [-5.34, -3.09, 16.15], [-3.56, -2.06, 16.87], [-5.34, -3.09, 18.33], [-3.56, -2.06, 19.06], [-5.34, -1.03, 19.78], [-3.55, -2.1, 21.29], [-5.37, -1.04, 21.95], [-5.45, -3.09, 22.73], [-5.4, -1.06, 24.08], [-5.33, -2.93, 24.9], [-3.5, -2.03, 25.39], [-7.12, 2.06, 6.64], [-7.13, -0.01, 7.44], [-5.34, 1.03, 8.17], [-7.12, -0.0, 9.57], [-5.35, 1.03, 10.32], [-7.12, 2.06, 11.04], [-5.34, 1.03, 12.51], [-7.12, 2.06, 13.24], [-7.12, 0.0, 13.97], [-7.12, 2.06, 15.42], [-7.12, 0.0, 16.15], [-5.34, 1.03, 16.87], [-7.12, 0.0, 18.33], [-5.34, 1.03, 19.06], [-7.12, 2.06, 19.78], [-5.34, 1.02, 21.21], [-7.11, 2.06, 21.94], [-7.12, 0.03, 22.7], [-7.12, 2.09, 24.05], [-7.11, 0.04, 24.91], [-5.33, 1.01, 25.5], [-3.56, 2.06, 6.64], [-3.57, -0.01, 7.44], [-1.78, 1.03, 8.17], [-3.56, -0.0, 9.57], [-1.79, 1.03, 10.32], [-3.56, 2.06, 11.04], [-1.78, 1.03, 12.51], [-3.56, 2.06, 13.24], [-3.56, 0.0, 13.97], [-3.56, 2.06, 15.42], [-3.56, 0.0, 16.15], [-1.78, 1.03, 16.87], [-3.56, 0.0, 18.33], [-1.78, 1.03, 19.06], [-3.56, 2.06, 19.78], [-1.79, 1.0, 21.24], [-3.56, 2.04, 21.94], [-3.62, -0.03, 22.69], [-3.5, 2.04, 24.02], [-3.6, 0.01, 24.84], [-2.37, 1.31, 26.03], [-5.34, 5.14, 6.64], [-5.35, 3.08, 7.44], [-3.56, 4.11, 8.17], [-5.34, 3.08, 9.57], [-3.57, 4.11, 10.32], [-5.34, 5.14, 11.04], [-3.56, 4.11, 12.51], [-5.34, 5.14, 13.24], [-5.34, 3.09, 13.97], [-5.34, 5.14, 15.42], [-5.34, 3.09, 16.15], [-3.56, 4.11, 16.87], [-5.34, 3.09, 18.33], [-3.56, 4.11, 19.06], [-5.34, 5.14, 19.78], [-3.54, 4.15, 21.31], [-5.36, 5.14, 22.06], [-5.31, 3.04, 22.68], [-5.63, 5.0, 24.19], [-5.3, 3.02, 24.86], [-3.61, 4.1, 25.47], [-7.12, -4.11, 6.64], [-1.78, 9.25, 7.44], [-7.12, 4.11, 8.17], [-1.78, 9.25, 9.57], [-7.13, 4.11, 10.32], [-7.12, -4.12, 11.04], [-7.12, 4.11, 12.51], [-7.12, -4.11, 13.24], [0.0, 0.0, 13.97], [-7.12, -4.11, 15.42], [0.0, 0.0, 16.15], [-7.12, 4.11, 16.87], [0.0, 0.0, 18.33], [-7.12, 4.11, 19.06], [-7.12, -4.11, 19.78], [-7.08, 4.13, 21.22], [-7.12, -4.12, 21.9], [-7.05, -6.08, 22.69], [-7.12, -4.14, 24.56], [-8.74, 3.01, 24.86], [-6.99, 3.53, 26.01], [-1.78, 5.14, 6.64], [-1.78, 3.08, 7.44], [-7.12, -2.06, 8.17], [-1.78, 3.08, 9.57], [-7.13, -2.06, 10.32], [-1.78, 5.14, 11.04], [-7.12, -2.06, 12.51], [-1.78, 5.14, 13.24], [-1.78, 3.09, 13.97], [-1.78, 5.14, 15.42], [-1.78, 3.09, 16.15], [-7.12, -2.06, 16.87], [-1.78, 3.09, 18.33], [-7.12, -2.06, 19.06], [-1.78, 5.14, 19.78], [-7.16, -2.03, 21.22], [-1.76, 5.15, 22.04], [-1.69, 3.02, 22.73], [-1.62, 5.0, 24.2], [-1.89, 3.01, 24.85], [-6.82, -1.8, 25.95], [-1.78, -1.03, 6.64], [-3.57, 6.16, 7.44], [-1.78, 7.2, 8.17], [-3.56, 6.17, 9.57], [-1.79, 7.2, 10.32], [-1.78, -1.03, 11.04], [-1.78, 7.2, 12.51], [-1.78, -1.03, 13.24], [-3.56, 6.17, 13.97], [-1.78, -1.03, 15.42], [-3.56, 6.17, 16.15], [-1.78, 7.2, 16.87], [-3.56, 6.17, 18.33], [-1.78, 7.2, 19.06], [-1.78, -1.03, 19.78], [-1.83, 7.19, 21.3], [-1.79, -1.01, 22.06], [-3.58, 6.2, 22.93], [-1.72, -0.63, 24.18], [-3.53, 6.12, 25.1], [-1.79, 7.18, 25.48], [-6.23, -5.17, 39.32], [-6.24, 2.04, 39.32], [-1.78, 7.69, 38.11], [-5.79, -3.88, 37.13], [-0.45, 0.75, 37.13], [-7.13, 3.06, 36.38], [-0.86, -0.57, 35.0], [-8.04, 0.52, 35.0], [-7.12, 3.06, 33.68], [-0.44, 0.74, 32.87], [-5.78, -3.88, 32.86], [-1.77, 7.68, 32.02], [-6.18, -5.18, 30.71], [-6.25, 2.04, 30.69], [-1.72, 7.73, 29.32], [-6.69, 0.75, 28.48], [-1.34, 5.38, 28.62], [-7.07, 3.14, 27.79], [-7.12, -0.55, 39.32], [-5.35, -2.59, 39.32], [-0.89, 3.06, 38.11], [-6.68, 0.75, 37.13], [-1.34, 5.38, 37.13], [-6.24, -1.57, 36.38], [-1.76, 4.06, 35.0], [-7.15, -4.11, 35.0], [-6.23, -1.57, 33.68], [-1.33, 5.37, 32.87], [-6.67, 0.74, 32.85], [-0.89, 3.06, 32.03], [-7.11, -0.55, 30.7], [-5.37, -2.56, 30.7], [-0.9, 3.05, 29.33], [-5.8, -3.85, 28.58], [-0.4, 0.73, 28.58], [-6.38, -1.62, 27.75], [-2.67, -2.09, 39.32], [-2.68, 5.12, 39.32], [-5.35, 4.6, 38.11], [-2.23, -0.8, 37.13], [-4.01, -2.34, 37.13], [-3.57, 6.15, 36.38], [-4.43, -3.65, 35.0], [-4.48, 3.6, 35.0], [-3.56, 6.14, 33.68], [-4.0, -2.33, 32.85], [-2.22, -0.8, 32.85], [-5.34, 4.61, 32.03], [-2.68, -2.1, 30.67], [-2.71, 5.14, 30.71], [-5.37, 4.6, 29.35], [-3.1, 3.8, 28.54], [-4.89, 2.3, 28.58], [-3.55, 6.16, 28.11], [-3.56, 2.54, 39.32], [-1.79, 0.5, 39.32], [-4.46, -0.02, 38.11], [-3.12, 3.83, 37.13], [-4.9, 2.29, 37.13], [-2.68, 1.52, 36.38], [-5.32, 0.98, 35.0], [-3.59, -1.03, 35.0], [-2.67, 1.52, 33.68], [-4.89, 2.28, 32.87], [-3.12, 3.83, 32.85], [-4.44, -0.03, 31.98], [-3.54, 2.52, 30.71], [-1.78, 0.51, 30.7], [-4.48, -0.04, 29.21], [-2.22, -0.79, 28.6], [-4.06, -2.32, 28.45], [-2.63, 1.49, 27.82]], "largest_force_eV_per_A": 0.039}, "run_times": ["structure search with the learned potential PET-MAD and D3 (219 atoms): 450 s on 16 vCPUs (Intel Xeon).", "r²SCAN+rVV10 potentials and edges of a bulk crystal in our DFT code (3 atoms): 7 s on 16 vCPUs (Intel Xeon).", "HSE06 band edges of a bulk crystal in our DFT code (3 atoms): 8 s on 16 vCPUs (Intel Xeon).", "r²SCAN+rVV10 relaxation of a slab in our DFT code, 5 runs (72 to 219 atoms): 55 to 1,652 s each on 16 vCPUs (AMD EPYC, Intel Xeon).", "r²SCAN+rVV10 single point of a slab in our DFT code, 2 runs (219 atoms): 315 to 356 s each on 60 vCPUs (AMD EPYC).", "r²SCAN+rVV10 single point of a slab in our DFT code, 3 runs (72 to 147 atoms): 42 to 313 s each on 16 vCPUs (AMD EPYC)."]}